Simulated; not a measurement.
{"series": "The 180° wall on (110), with the tetragonal pattern reversed and the polar layers in register, moving so that the threefold oxygens pass through the cations' plane, into the next tetrahedron along c, with Y in place of a cation paired with a vacancy of O, with a charge of +1, at (0, 0, 0) and (0.25, −0.25, 0.25) of the non-polar parent's cell, in a supercell of 216 sites", "what_changes": "the crystal", "about": "These values are gathered from the members' own records, and the series may have further members that aren't given here. A pair of members is compared in the methods that have both. The methods disagree on it if two put it in opposite orders, each by more than any stated margin, and it's otherwise too close to tell if one is within that margin. Signs are counted likewise. A percentage is null where the mean size is within the margin. Agreement between methods doesn't show that they're right.", "quantities": [{"quantity": "the defect's binding energy to the wall, in eV", "methods_and_checks": ["Plane-wave PAW DFT at 0 K in the DFT code. The structures are r²SCAN+rVV10's, and the other methods are single points on those, scaled to their own lattices. No measured binding energy was found. In cells of 1.5 to 2.25 times the area, those of 54 cases in wurtzites changed on average by 7% of their mean size (one more took another form), three in PbTiO₃ by 27% and nine in HfO₂ by 23%."], "members": [{"member": "HfO₂", "note": "The clean barrier in this cell is 20% above that of the same wall in its narrowest cell, for equal areas.", "r²SCAN+rVV10": 1.075, "r²SCAN": 1.11, "PBEsol": 1.001, "LDA": 1.0, "HSE06": 1.17}, {"member": "Hf₀.₅Zr₀.₅O₂ (ordered, in planes that alternate along c)", "note": "The clean barrier in this cell is 20% above that of the same wall in its narrowest cell, for equal areas.", "r²SCAN+rVV10": 0.982, "r²SCAN": 1.016, "PBEsol": 0.918, "LDA": 0.914, "HSE06": 1.094}], "agreement": {"margin": 0.02, "all methods": {"on_each_member's_sign": {"agree": 2, "disagree": 0}, "on_each_pair's_order": {"agree": 1, "disagree": 0}}, "r²SCAN against r²SCAN+rVV10": {"on_each_member's_sign": {"agree": 2, "disagree": 0}, "on_each_pair's_order": {"agree": 1, "disagree": 0}, "mean_difference": 0.0345, "mean_absolute_difference_as_percent_of_the_mean_size": 3.4, "mean_absolute_difference_in_changes_between_members_as_percent_of_their_mean_size": 1.1}, "PBEsol against r²SCAN+rVV10": {"on_each_member's_sign": {"agree": 2, "disagree": 0}, "on_each_pair's_order": {"agree": 1, "disagree": 0}, "mean_difference": -0.069, "mean_absolute_difference_as_percent_of_the_mean_size": 6.7, "mean_absolute_difference_in_changes_between_members_as_percent_of_their_mean_size": 10.8}, "LDA against r²SCAN+rVV10": {"on_each_member's_sign": {"agree": 2, "disagree": 0}, "on_each_pair's_order": {"agree": 1, "disagree": 0}, "mean_difference": -0.0715, "mean_absolute_difference_as_percent_of_the_mean_size": 7.0, "mean_absolute_difference_in_changes_between_members_as_percent_of_their_mean_size": 7.5}, "HSE06 against r²SCAN+rVV10": {"on_each_member's_sign": {"agree": 2, "disagree": 0}, "on_each_pair's_order": {"agree": 1, "disagree": 0}, "mean_difference": 0.104, "mean_absolute_difference_as_percent_of_the_mean_size": 10.1, "mean_absolute_difference_in_changes_between_members_as_percent_of_their_mean_size": 18.3}}}, {"quantity": "the barrier of the step through the defect, as the mean of its two directions, less the clean wall's, in eV", "methods_and_checks": ["Plane-wave PAW DFT at 0 K in the DFT code. The structures are r²SCAN+rVV10's, and the other methods are single points on those, scaled to their own lattices. These barriers are for a periodic cell, and none has been checked against a measurement. In AlN eight defects' effects on one changed by 100% of their mean size, on average, in a cell of twice the area."], "members": [{"member": "HfO₂", "note": "The clean barrier in this cell is 20% above that of the same wall in its narrowest cell, for equal areas. Switching carries one part of the defect along, and a wall that leaves it behind wasn't calculated.", "r²SCAN": 0.4, "PBEsol": 0.373, "LDA": 0.403, "HSE06": 0.447}, {"member": "Hf₀.₅Zr₀.₅O₂ (ordered, in planes that alternate along c)", "note": "The clean barrier in this cell is 20% above that of the same wall in its narrowest cell, for equal areas. Band 3 has more humps than its images resolve, so a lower form or path may have been missed. Switching carries one part of the defect along, and a wall that leaves it behind wasn't calculated.", "PBEsol": 0.373, "LDA": 0.403, "HSE06": 0.45}]}, {"quantity": "the highest climb to pass the defect, in the harder direction, less the clean wall's barrier, in eV", "methods_and_checks": ["Plane-wave PAW DFT at 0 K in the DFT code. The structures are r²SCAN+rVV10's, and the other methods are single points on those, scaled to their own lattices. These barriers are for a periodic cell, and none has been checked against a measurement. In AlN eight defects' effects on one changed by 100% of their mean size, on average, in a cell of twice the area."], "members": [{"member": "HfO₂", "note": "The clean barrier in this cell is 20% above that of the same wall in its narrowest cell, for equal areas. Switching carries one part of the defect along, and a wall that leaves it behind wasn't calculated.", "r²SCAN+rVV10": 1.076, "r²SCAN": 1.112, "PBEsol": 1.002, "LDA": 1.0, "HSE06": 1.171}, {"member": "Hf₀.₅Zr₀.₅O₂ (ordered, in planes that alternate along c)", "note": "The clean barrier in this cell is 20% above that of the same wall in its narrowest cell, for equal areas. Band 3 has more humps than its images resolve, so a lower form or path may have been missed. Switching carries one part of the defect along, and a wall that leaves it behind wasn't calculated.", "r²SCAN+rVV10": 0.982, "r²SCAN": 1.017, "PBEsol": 0.919, "LDA": 0.914, "HSE06": 1.095}], "agreement": {"margin": 0.02, "all methods": {"on_each_member's_sign": {"agree": 2, "disagree": 0}, "on_each_pair's_order": {"agree": 1, "disagree": 0}}, "r²SCAN against r²SCAN+rVV10": {"on_each_member's_sign": {"agree": 2, "disagree": 0}, "on_each_pair's_order": {"agree": 1, "disagree": 0}, "mean_difference": 0.0355, "mean_absolute_difference_as_percent_of_the_mean_size": 3.4, "mean_absolute_difference_in_changes_between_members_as_percent_of_their_mean_size": 1.1}, "PBEsol against r²SCAN+rVV10": {"on_each_member's_sign": {"agree": 2, "disagree": 0}, "on_each_pair's_order": {"agree": 1, "disagree": 0}, "mean_difference": -0.0685, "mean_absolute_difference_as_percent_of_the_mean_size": 6.7, "mean_absolute_difference_in_changes_between_members_as_percent_of_their_mean_size": 11.7}, "LDA against r²SCAN+rVV10": {"on_each_member's_sign": {"agree": 2, "disagree": 0}, "on_each_pair's_order": {"agree": 1, "disagree": 0}, "mean_difference": -0.072, "mean_absolute_difference_as_percent_of_the_mean_size": 7.0, "mean_absolute_difference_in_changes_between_members_as_percent_of_their_mean_size": 8.5}, "HSE06 against r²SCAN+rVV10": {"on_each_member's_sign": {"agree": 2, "disagree": 0}, "on_each_pair's_order": {"agree": 1, "disagree": 0}, "mean_difference": 0.104, "mean_absolute_difference_as_percent_of_the_mean_size": 10.1, "mean_absolute_difference_in_changes_between_members_as_percent_of_their_mean_size": 19.1}}}]}